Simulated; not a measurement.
{"formula": "Ti5VMn6", "space_group": "Immm", "property": "orbital make-up of the electronic states", "method": {"name": "r²SCAN, with Löwdin's projections of the states", "program": "our DFT code", "known_error": "In our tests on 61 crystals, our DFT code and VASP agreed within 0.05 eV on a centre and 1 point on a share nine times in ten, but another choice of orbitals often changes a share by 10 to 60% of itself, and typically moves a centre by 0.1 eV, or by 0.3 for an early metal's d and 0.7 for a metal's p."}, "notes": ["Our DFT code projects the states on free atoms' orbitals, made orthogonal by Löwdin's method, and our own script averages over energy, so counts and shares are approximate.", "A shell's centre is the mean energy of the middle 80% of its filled states, over all its element's atoms, and its marks are the means around their 10% and 90% points. Its count includes its share of the bonds, so a formally empty shell has one too.", "Energies are from the Fermi level, and states are counted down to −12 eV, or −17 for Ti 3d and V 3d. A shell may have gaps between its marks, so its centre is a mean and needn't be a level. Weight in a distant band can pull a mark far out, and the centre too.", "Densities of states are of both spins, and are converged to about 5%, except beside narrow peaks and in dips. Those at the Fermi level are averaged over about 0.1 eV, so beside a steep edge they take in its tail.", "The rest of the states lies in shells that aren't named, such as most elements' outer s, or in no orbital, as between the atoms. Most metals' empty p shells aren't projected on, so their neighbours' counts and shares take in part of that weight.", "The remaining notes are on the crystal's structure and ground state.", "A non-collinear magnetic order, of which none was calculated, may be lower.", "r²SCAN can give a metal moments that are too large, or that the real one lacks, and can choose the wrong order."], "values": {"filled_shells": {"Ti 3d": {"electrons_per_atom": 3.0, "centre_eV": -1.79, "lower_mark_eV": -3.4, "upper_mark_eV": -0.4}, "V 3d": {"electrons_per_atom": 3.9, "centre_eV": -1.96, "lower_mark_eV": -3.4, "upper_mark_eV": -0.7}, "Mn 3d": {"electrons_per_atom": 5.9, "centre_eV": -2.02, "lower_mark_eV": -3.3, "upper_mark_eV": -0.6}}, "states_at_the_fermi_level_per_eV_per_atom": 0.83, "mean_states_per_eV_per_atom_in_ranges_from_the_fermi_level": {"−1.5 to 0 eV": 1.16, "−0.3 to 0 eV": 0.88, "0 to 0.3 eV": 0.78, "0 to 1.5 eV": 0.79}, "shares_at_the_fermi_level_percent": {"Mn 3d": 48, "Ti 3d": 34, "V 3d": 4, "the rest": 15}, "states_at_the_fermi_level_per_eV_per_atom_of_its_element": {"Ti 3d": 0.68, "V 3d": 0.36, "Mn 3d": 0.79}}, "structure": {"cell": {"a": 4.24, "b": 6.05, "c": 12.826}, "sites": [["Ti", "2a", 0, 0, 0], ["Ti", "4i", 0, 0, 0.3293], ["Ti", "4j", 0.5, 0, 0.1676], ["V", "2d", 0.5, 0, 0.5], ["Mn", "4h", 0, 0.241, 0.5], ["Mn", "8l", 0, 0.2534, 0.163]], "relaxed_in": "r²SCAN", "starting_structure": "a guess, made by putting other elements into another crystal's structure, and relaxing or resizing it with learned potentials"}, "ground_state": {"method": "r²SCAN", "program": "our DFT code", "energy_above_hull_meV_per_atom": 6, "magnetic_order": "ferrimagnetic"}, "notes_on_the_results": {"notes": ["Within 1.5 eV of the Fermi level the density of states, per eV and atom and averaged over about 0.1 eV, is highest (1.59) at the lower end of that range. Within 1.5 eV of the Fermi level it is lowest (0.63) at +0.75 eV."]}, "run_times": {"this_property": ["Our DFT code, r²SCAN single point with density of states (12 atoms, 9×9×9 k-mesh, 16×16×16 k-mesh for the density of states, spin-polarised): 77 s on 16 vCPUs (AMD EPYC)."]}}